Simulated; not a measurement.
{"formula": "Ba2RuOF6", "space_group": "Cc", "property": "surface energy and band edges", "of": {"face": "(1 0 0)", "terminations": ["F, with BaF at 0.60 Å beneath it as cut", "F, with Ba at 0.21 Å beneath it as cut"]}, "method": {"name": "r²SCAN on a slab", "program": "dft"}, "notes": ["The cut breaks 21.1 Ba–F (2.62 to 2.97 Å) bonds per nm², for the two new faces together.", "The slab's two sides differ, so its energy and stress are their means, and any pair of numbers is in the order of the terminations.", "The slab is bare and stoichiometric. A learned potential (PET-OMat) chose its cut."], "caution": "Some of these results are doubtful; see the notes after them.", "structure": {"cell": {"a": 11.495, "b": 9.312, "c": 7.135, "beta": 125.66}, "sites": [["Ba", "4a", 0, 0.1204, 0], ["Ba", "4a", 0.2012, 0.3312, 0.6565], ["Ru", "4a", 0.3725, 0.0027, 0.5367], ["O", "4a", 0.3669, 0.0388, 0.7821], ["F", "4a", -0.0027, 0.1537, 0.3674], ["F", "4a", 0.0634, 0.4072, 0.1817], ["F", "4a", 0.1783, 0.09, 0.8711], ["F", "4a", 0.2769, 0.1924, 0.3923], ["F", "4a", 0.3175, 0.4612, 0.0513], ["F", "4a", 0.4708, 0.1799, 0.1883]], "relaxed_in": "r²SCAN", "starting_structure": "a guess, made by putting other elements into another crystal's structure, and relaxing or resizing it with learned potentials", "slab": {"atoms": 100, "thickness_A": 23.3, "surface_cell": {"a": 7.14, "b": 9.31, "gamma": 90.0}}}, "values": {"mean_surface_energy_J_per_m2": null, "ionisation_energy_eV": null, "electron_affinity_eV": null}, "ground_state": {"method": "r²SCAN", "program": "dft", "energy_above_hull_meV_per_atom": 6, "magnetic_order": "none"}, "notes_on_the_results": {"notes": ["As cut, the slab seems to have an electric field inside, from a polar cut or from charge that passes between its sides, and it wasn't relaxed. Another termination of this face needn't have one. Such a field tilts a slab's levels, and makes its energy depend on its thickness. So its figures are unreliable, and none is given as a value.", "The remaining notes are on the crystal's structure and ground state.", "In r²SCAN, a gap as narrow as this crystal's is often half the real one, or less."], "on_the_method": {"known_error": "None applies, since it gives no value."}}, "run_times": {"this_property": ["The learned potential PET-OMat, first guess at the structure, which DFT may not use (20 atoms): 11 s on 4 vCPUs (AMD EPYC).", "The learned potential PET-OMat, screening and relaxations of candidate slabs, 5 runs (at most 128 atoms): from 2.9 min (1 face) to 9.6 min (12 faces) on 16 vCPUs (AMD EPYC), summing to 24 min.", "r²SCAN relaxation in a fixed cell, 2 runs (12 k-points, cell with vacuum, 8 steps): 74 s (60 atoms) and 2.8 min (100 atoms) on 16 vCPUs (AMD EPYC).", "r²SCAN single point, 22 runs: from 16 s (20 atoms, 96 k-points) to 9.3 min (120 atoms, 32 k-points, cell with vacuum) on 16 vCPUs (AMD EPYC), summing to 49 min.", "r²SCAN single point with band energies (100 atoms, 12 k-points, bands at 17 k-points, cell with vacuum): 2.5 min on 16 vCPUs (AMD EPYC).", "r²SCAN single point with band energies, 2 runs (20 atoms, bands at 1 k-point): 13 s (45 k-points) and 16 s (60 k-points) on 4 vCPUs (AMD EPYC).", "HSE06 single point with band energies (20 atoms, 45 k-points, bands at 4 k-points): 60 s on 16 vCPUs (AMD EPYC).", "HSE06 single point (20 atoms, 45 k-points): 3.5 min on 16 vCPUs (AMD EPYC).", "HSE06 single point with band energies, 27 runs (20 atoms, 45 k-points): from 73 s (bands at 10 k-points) to 3.0 min (bands at 14 k-points) on 16 vCPUs (AMD EPYC), summing to 47 min.", "HSE06 single point (60 atoms, 6 k-points, cell with vacuum): 3.7 min on 16 vCPUs (AMD EPYC).", "Together these used 36 vCPU-hours.", "These runs were for 6 cuts of its faces together."]}}